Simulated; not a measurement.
{"material": "Ruddlesden–Popper Ba₅Sn₄O₁₃, stress-free", "wanted": "its energy against competing phases", "series": ["Ruddlesden–Popper A₅Sn₄O₁₃, stress-free: A changes", "Ruddlesden–Popper Ba₅M₄O₁₃, stress-free: M changes", "Ruddlesden–Popper Baₙ₊₁SnₙO₃ₙ₊₁, stress-free: n changes"], "method": "Plane-wave PAW DFT in VASP 6.6.1 (a patched build, r10), at 0 K and without spin, in a neutral periodic cell, Ba₁₀Sn₈O₂₆. It has a cutoff of 600 eV, mostly the GW potentials, a correction for Pulay stress, and 16 k-points, moved a quarter of a step off Γ. The learned potential PET-MAD searched for distortions from 34 shaken starts, and PBEsol relaxed its lowest minimum. Each functional relaxed the atoms and the lattice itself, and went on downhill wherever a vibration at Γ was unstable, alone or with a strain, whose stiffness was taken from the learned potential. So only distortions with this cell's period were tried. Each other phase has its own search and relaxations, in a cell and on a k-mesh of its own. HSE06's energies are for the r²SCAN+rVV10 structures, as PBEsol's on a fine k-mesh plus the hybrid's change from it on a coarse one.", "definitions": "A formula unit is that of the undoped host, Ba₅Sn₄O₁₃, with its share of any added or missing atoms. Energies have no zero-point or thermal part, and no surfaces. A cell's framework is the bonds of the cations on Sn's sites, up to 1.3 times each one's mean length. The cell counts as its phase while it keeps most of the ideal framework's bonds, gains few others, and keeps roughly its shape, so it may be tilted, distorted, or rebuilt around a dopant. Coordinations are Hoppe's effective ones. Other compounds of these elements, which weren't tried, may lie lower.", "known_errors": ["These energies have no check against measurements for such oxides.", "In four cases, finer k-meshes moved these energies by up to 1.5 meV per formula unit (6% of that difference), and HSE06's by up to 4 meV (1% of that one).", "The learned potential slightly favours polar forms. Of the first 135 cells that were searched again from another seed, two ended lower, by 1 and 4 meV per formula unit. "], "a_formula_unit_could_split_into": {"perovskite BaSnO₃": 4.0, "rock-salt BaO": 1.0}, "its energy over the compounds into which it could split, in meV per formula unit": {"r²SCAN+rVV10": -456.2, "PBEsol": -509.9, "LDA": -493.5, "HSE06": -458.6, "methods_agree_on_the_sign": "yes"}, "each_phase_in_r²SCAN+rVV10": {"Ruddlesden–Popper": {"space_group": "I4/mmm", "a_b_c_A": [4.129, 4.129, 37.989], "volume_per_formula_unit_A3": 323.76, "mean_bond_A_and_coordination": {"Ba": [2.883, 10.7], "Sn": [2.064, 6.0]}, "framework's_bonds": {"ideal": 48, "lost": 0, "new": 0}, "largest_shift_from_an_ideal_site_A": 0.04, "HSE06_gap_eV": 3.02}, "perovskite BaSnO₃": {"space_group": "Pm-3m", "a_b_c_A": [4.121, 4.121, 4.121], "volume_per_formula_unit_A3": 69.98, "mean_bond_A_and_coordination": {"Ba": [2.914, 12.0], "Sn": [2.06, 6.0]}, "framework's_bonds": {"ideal": 24, "lost": 0, "new": 0}, "largest_shift_from_an_ideal_site_A": 0.0, "HSE06_gap_eV": 2.63}, "rock-salt BaO": {"space_group": "Fm-3m", "a_b_c_A": [5.521, 5.521, 5.521], "volume_per_formula_unit_A3": 42.08, "mean_bond_A_and_coordination": {"Ba": [2.761, 6.0]}, "framework's_bonds": {"ideal": 48, "lost": 0, "new": 0}, "largest_shift_from_an_ideal_site_A": 0.0, "HSE06_gap_eV": 3.31}}, "run_times": ["a search with the learned potential PET-MAD, 3 runs (16 to 44 atoms): 40 to 150 s each on 16 vCPUs (AMD EPYC).", "PBEsol relaxation in VASP, 2 runs (44 atoms): 847 to 1,201 s each on 32 vCPUs (AMD EPYC, Intel Xeon).", "PBEsol forces on displaced atoms in VASP, 5 runs (44 atoms): 1,588 to 2,545 s each on 32 vCPUs (AMD EPYC, Intel Xeon).", "r²SCAN+rVV10 relaxation in VASP (44 atoms): 3,302 s on 32 vCPUs (AMD EPYC).", "PBEsol permittivity and Born charges by perturbation theory in VASP, 2 runs (44 atoms): 7,689 to 9,195 s each on 32 vCPUs (AMD EPYC, Intel Xeon).", "r²SCAN+rVV10 forces on displaced atoms in VASP, 7 runs (44 atoms): 1,285 to 1,794 s each on 32 vCPUs (AMD EPYC, Intel Xeon).", "r²SCAN+rVV10 relaxation under constant forces in VASP (44 atoms): 2,597 s on 32 vCPUs (Intel Xeon).", "r²SCAN+rVV10 levels on a fine mesh in VASP (44 atoms): 1,030 s on 32 vCPUs (Intel Xeon).", "PBEsol relaxation under constant forces in VASP (44 atoms): 1,242 s on 32 vCPUs (AMD EPYC).", "PBEsol levels on a fine mesh in VASP, 2 runs (44 atoms): 443 to 550 s each on 32 vCPUs (AMD EPYC, Intel Xeon).", "LDA relaxation in VASP (44 atoms): 1,314 s on 32 vCPUs (AMD EPYC).", "LDA forces on displaced atoms in VASP, 3 runs (44 atoms): 824 to 1,162 s each on 32 vCPUs (AMD EPYC, Intel Xeon).", "LDA permittivity and Born charges by perturbation theory in VASP (44 atoms): 7,756 s on 32 vCPUs (Intel Xeon).", "LDA relaxation under constant forces in VASP (44 atoms): 849 s on 32 vCPUs (AMD EPYC).", "LDA levels on a fine mesh in VASP (44 atoms): 499 s on 32 vCPUs (Intel Xeon).", "HSE06 single point in VASP, 3 runs (16 to 44 atoms): 446 to 3,365 s each on 32 vCPUs (AMD EPYC, Intel Xeon).", "dielectric-dependent hybrid single point in VASP (44 atoms): 3,847 s on 32 vCPUs (Intel Xeon).", "PBEsol relaxation in VASP, 5 runs (16 to 20 atoms): 140 to 409 s each on 16 vCPUs (AMD EPYC).", "PBEsol forces on displaced atoms in VASP, 3 runs (16 to 20 atoms): 486 to 769 s each on 16 vCPUs (AMD EPYC).", "r²SCAN+rVV10 relaxation in VASP, 2 runs (16 to 20 atoms): 1,218 to 1,662 s each on 16 vCPUs (AMD EPYC).", "PBEsol permittivity and Born charges by perturbation theory in VASP, 2 runs (16 to 20 atoms): 1,070 to 1,086 s each on 16 vCPUs (AMD EPYC).", "r²SCAN+rVV10 forces on displaced atoms in VASP, 4 runs (16 to 20 atoms): 663 to 1,448 s each on 16 vCPUs (AMD EPYC).", "LDA relaxation in VASP, 2 runs (16 to 20 atoms): 287 to 349 s each on 16 vCPUs (AMD EPYC).", "LDA forces on displaced atoms in VASP, 2 runs (16 to 20 atoms): 438 to 439 s each on 16 vCPUs (AMD EPYC).", "PBEsol levels on a fine mesh in VASP, 2 runs (16 to 20 atoms): 127 to 188 s each on 16 vCPUs (AMD EPYC, Intel Xeon)."]}